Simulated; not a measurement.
{"formula": "RaZrV2O8", "space_group": "P-3m1", "property": "band gap", "method": {"name": "HSE06, without phonons or spin–orbit coupling, but for the values that name the coupling", "program": "dft"}, "notes": ["The change that spin–orbit coupling makes to the gap is from HSE06 made self-consistent with it.", "The remaining notes are on the crystal's structure and ground state.", "Nearly all the compounds of Ra from which the hull is built are copies of like elements' compounds, so a missing competing phase is likelier than usual."], "values": {"band_gap_eV": 4.55, "gap_type": "direct", "valence_top_at": "Γ", "conduction_bottom_at": "Γ", "least_direct_gap_eV": 4.55, "band_gap_with_spin_orbit_eV": 4.53, "least_direct_gap_with_spin_orbit_eV": 4.53}, "structure": {"cell": {"a": 5.641, "c": 7.527}, "sites": [["Ra", "1a", 0, 0, 0], ["Zr", "1b", 0, 0, 0.5], ["V", "2d", "1/3", "2/3", 0.2552], ["O", "2d", "1/3", "2/3", 0.0365], ["O", "6i", 0.1653, 0.8347, 0.3261]], "relaxed_in": "r²SCAN", "starting_structure": "a guess, made by putting other elements into another crystal's structure, with its cell estimated from like compounds, by learned potentials and a fit to DFT's volumes"}, "ground_state": {"method": "r²SCAN", "program": "dft", "energy_above_hull_meV_per_atom": 0, "band_gap_eV": 3.44, "band_gap_with_spin_orbit_eV": 3.43, "magnetic_order": "none"}, "notes_on_the_results": {"on_the_method": {"known_error": "In our tests on 35 oxides of early transition metals to which it gave over 4 eV, HSE06's gap was always wider than the measured one, mostly an edge of absorption, by 1.0 eV on average."}}, "run_times": {"this_property": ["HSE06 single point with band energies (12 atoms, 36 k-points, bands at 3 k-points): 19 s on 16 vCPUs (Intel Xeon).", "HSE06 single point (12 atoms, 18 k-points): 9 s on 16 vCPUs (Intel Xeon).", "HSE06+SOC single point (12 atoms, 18 k-points): 2.0 min on 32 vCPUs (Intel Xeon).", "Together these used 71 vCPU-minutes."]}}